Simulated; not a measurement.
{"material": "P4/mmm TaRu(110) on I-42d AgGaSe₂(110)", "family": "metals on semiconductors and insulators", "design": {"substrate": "AgGaSe2", "film": "TaRu", "fit": 1}, "method": "One abrupt interface between two stoichiometric slabs in vacuum, at 0 K, with the film strained to the substrate. Indices are on the axes of each space group's standard setting. Each crystal was relaxed beforehand in r²SCAN+rVV10 in VASP. The learned potential PET-MAD ranked its faces and endings, and with D3 chose the arrangement, and but for magnetic metals and some other magnets set the film's thinning and inner displacements and each slab's far face, which DFT holds as they are. r²SCAN+rVV10 in our DFT code (PAW, 480 eV, dipole correction) relaxed up to 6 Å on each side of the interface, and the same atoms of each slab alone, for up to three pairs of endings. The values are those of the pair with the highest work of separation less the cost of its two cuts, which is the potential's less what the bare slabs gain in DFT. Band edges are those of the unstrained bulk crystals in HSE06, plus any spin–orbit shift from r²SCAN in VASP, lined up by the atoms' potentials in each slab's middle, and followed to the interface along any field there.", "check_against_measurements": {"summary": "The barriers were compared with published measurements on 249 pairs, whatever face was measured and with a pair's two barriers related by its measured gap, and were 0.45 eV off for electrons and 0.53 for holes (root mean square), with the largest misses on wide gaps. Their differences between two substrates under one metal beat predicting none, though for electrons only narrowly without the gaps of over 5 eV, but those between two metals on one substrate didn't: they were 0.44 eV off against 0.38, though 70% of those measured at 0.2 eV or more had the right sign. The works were compared with those of 62 pairs, mostly from liquid drops on ceramics or glass and then raised by 28% (the median by which the solid metals' calculated surface energies exceed their liquids' measured surface tensions), and were 0.76 J/m² too high on average, most of all on nitrides, SiC and diamond, and their differences were worse than predicting none (1.04 against 0.54 J/m²). The dipole is unchecked. Where two metals' barriers were calculated to differ by 0.65 eV or more, the measured difference was typically a third of that, so a ranking of metals is the calculation's, and may not hold in real contacts. The 25 electron barriers that were calculated at 0.6 eV or less, with 1.5 eV or more for holes, were 0.5 eV too low on average. About a fifth of the library was added after this comparison: most of its magnets, ordered alloys and semimetals, every crystal of over 24 atoms, and those with Pr, Nd or a noble gas. Eleven electron barriers with those metals, seven of them Cr's, were then 0.77 eV off, or 0.43 without Cr on BN, which was 2.2 eV too low. Three more were stopped unfinished.", "properties": {"electron barrier": {"bar": "missed, with an error in a change of substrate of 0.63 eV, against a bar of 0.40 and 1.31 for predicting no change", "least_change_taken_as_resolved": "0.65 eV"}, "hole barrier": {"bar": "missed, with an error in a change of substrate of 0.80 eV, against a bar of 0.40 and 1.71 for predicting no change", "least_change_taken_as_resolved": "0.8 eV"}}, "failed": {"a barrier's change between two metals on one substrate": "an error of 0.44 eV, against a bar of 0.40 and 0.38 for predicting no change", "work of separation": "an error in a change of 1.04 J/m², against a bar of 0.45 and 0.54 for predicting no change"}}, "known_limit": "Against measurements of liquid metals on crystals with a gap, this method's works of separation did worse than predicting no change. They are those of ideal, clean faces, and can be many times the measured ones, above all on diamond, SiC and nitrides. Our DFT code often warns that a k-mesh, which is shifted off Γ, lacks the crystal's symmetry. For 107 bulk crystals with that warning, the HSE06 gaps were within 0.1 eV of VASP's. Its effect on the slabs is untested.", "warnings": ["Nothing tests how far the two crystals would react in time, or whether this interface could be grown. Other faces, endings or oxygen contents can give very different values."], "caution": "Some of these results are doubtful; see the notes after them.", "substrate": {"formula": "AgGaSe2", "space_group": "I-42d", "lattice_lengths_A": [5.982, 5.982, 10.955], "face": "(110)", "cells_in_the_ending": 1, "outer_planes_before_relaxing": "AgGaSe₂, AgGaSe₂ at 2.2 Å", "on_the_relaxed_bare_face": "each element's outermost atom lies at a depth of 0.0 Å for Se, 1.1 Å for Ag and 1.1 Å for Ga", "hse06_gap_eV": 1.39, "r2scan_rvv10_gap_without_spin_orbit_coupling_eV": 0.83, "spin_orbit_coupling_included": true, "bare_ionisation_energy_eV": 5.96, "bare_electron_affinity_eV": 4.57}, "film": {"formula": "TaRu", "space_group": "P4/mmm", "lattice_lengths_A": [3.042, 3.042, 3.378], "face": "(110)", "cells_in_the_ending": 1, "outer_planes_before_relaxing": "TaRu, TaRu at 2.2 Å", "on_the_relaxed_bare_face": "each element's outermost atom lies at a depth of 0.0 Å for Ta and 0.2 Å for Ru", "note": "The lattice lengths are the unstrained crystal's, and the bare levels the strained film's.", "bare_work_function_eV": 4.57}, "fit": "6 cells of TaRu(110) on 2 of AgGaSe₂(110), with [001] along [1-11], in 92.7 Å² and 160 atoms; the film is strained by +3.8% and +2.4% in the plane and −4.4% along its normal", "values": {"electron_barrier_eV": -0.12, "hole_barrier_eV": 1.51, "work_of_separation_J_per_m2": 2.47, "shortest_distance_across_A": 2.44, "interface_dipole_eV": 0.12}, "standard_errors": {"electron_barrier_eV": 0.2, "hole_barrier_eV": 0.2, "interface_dipole_eV": 0.2}, "definitions": {"electron_barrier_eV": "The substrate's conduction edge less the Fermi level.", "hole_barrier_eV": "The Fermi level less the substrate's valence edge.", "work_of_separation_J_per_m2": "The energy to part the interface into two relaxed slabs, with the film still strained.", "shortest_distance_across_A": "The shortest distance between an atom of the substrate and one of the film.", "interface_dipole_eV": "How far joining raises the film's levels against the substrate's, from where a common vacuum level puts them.", "standard_errors": "Rough allowances for tied endings, a field in a slab, charge in r²SCAN's bands or a semimetal's gap on the k-mesh. They aren't statistical, and leave out the method's own error."}, "search": ["the learned potential PET-MAD, with D3's dispersion, relaxed 32 placings, and has a work of separation of 2.64 J/m² for this one", "AgGaSe₂ ends, before relaxing and in one cell of its face, in AgGaSe₂, AgGaSe₂ at 2.2 Å", "TaRu ends, before relaxing and in one cell of its face, in TaRu, TaRu at 2.2 Å"], "other_endings": [], "bonding": "shortest distance across 2.44 Å (Ru–Ga, the film's atom first); contacts within 1.17 times their covalent radii and 0.7 Å of both atoms' shortest: Ru–Ga 4.3 per nm² at 2.44–3.09 Å, Ru–Se 6.5 per nm² at 2.47–2.70 Å, Ta–Se 8.6 per nm² at 2.59–2.77 Å, Ta–Ga 4.3 per nm² at 2.63–3.01 Å, Ru–Ag 3.2 per nm² at 2.66–2.88 Å, Ta–Ag 4.3 per nm² at 2.88–3.21 Å", "structure": {"cell_A": [[6.92, 0.0, 0.0], [3.42, 13.391, 0.0], [0.0, 0.0, 48.0]], "symbols": "Se Ag Ga Se Se Ag Ga Se Se Ag Ga Se Se Ag Ga Se Se Ag Ga Se Se Ag Ga Se Se Ag Ga Se Se Ag Ga Se Se Ag Ga Se Se Ag Ga Se Se Ag Ga Se Se Ag Ga Se Se Ag Ga Se Se Ag Ga Se Se Ag Ga Se Se Ag Ga Se Se Ag Ga Se Se Ag Ga Se Se Ag Ga Se Se Ag Ga Se Se Ag Ga Se Se Ag Ga Se Ta Ru Ta Ru Ta Ru Ta Ru Ta Ru Ta Ru Ta Ru Ta Ru Ta Ru Ta Ru Ta Ru Ta Ru Ta Ru Ta Ru Ta Ru Ta Ru Ta Ru Ta Ru Ta Ru Ta Ru Ta Ru Ta Ru Ta Ru Ta Ru Ta Ru Ta Ru Ta Ru Ta Ru Ta Ru Ta Ru Ta Ru Ta Ru Ta Ru Ta Ru Ta Ru Ta Ru", "substrate_atoms": 88, "positions_from_the_learned_potential_A": [[2.89, 6.03, 6.92], [2.32, 3.78, 8.02], [6.45, 0.19, 8.03], [6.92, 2.49, 7.58], [6.27, 5.83, 9.48], [7.17, 13.24, 9.33], [6.02, 3.42, 9.59], [3.77, 2.53, 9.78], [7.19, 2.64, 11.58], [6.9, 0.01, 11.72], [2.58, 3.34, 11.71], [2.69, 5.75, 11.8], [3.59, 2.41, 13.69], [6.05, 3.35, 13.82], [3.46, 0.0, 13.82], [6.33, 5.96, 13.95], [2.87, 5.96, 15.81], [2.58, 3.35, 15.94], [6.92, 0.0, 15.94], [7.05, 2.41, 16.07], [6.17, 5.76, 17.92], [3.46, 0.0, 18.05], [6.05, 3.35, 18.05], [3.75, 2.61, 18.18], [7.21, 2.61, 20.04], [6.92, 0.0, 20.17], [2.58, 3.35, 20.17], [2.71, 5.76, 20.3], [3.59, 2.41, 22.15], [6.05, 3.35, 22.28], [3.46, 0.0, 22.28], [6.33, 5.96, 22.41], [2.85, 6.02, 24.32], [2.33, 3.47, 24.13], [10.28, 13.38, 24.33], [6.96, 2.38, 24.58], [6.28, 5.75, 26.32], [3.34, 0.35, 26.29], [5.93, 3.34, 26.52], [3.58, 2.93, 26.47], [6.92, 2.57, 28.74], [10.02, 13.04, 28.44], [3.23, 2.99, 28.83], [1.65, 5.86, 29.18], [8.06, 12.72, 6.92], [7.49, 10.48, 8.02], [4.7, 6.89, 8.03], [5.17, 9.19, 7.58], [4.52, 12.53, 9.48], [2.0, 6.54, 9.33], [4.27, 10.12, 9.59], [8.94, 9.23, 9.78], [5.44, 9.34, 11.58], [5.15, 6.71, 11.72], [7.75, 10.03, 11.71], [7.86, 12.45, 11.8], [8.76, 9.1, 13.69], [4.29, 10.04, 13.82], [8.63, 6.7, 13.82], [4.58, 12.66, 13.95], [8.04, 12.66, 15.81], [7.76, 10.04, 15.94], [5.17, 6.7, 15.94], [5.3, 9.1, 16.07], [4.42, 12.45, 17.92], [8.63, 6.7, 18.05], [4.29, 10.04, 18.05], [8.92, 9.31, 18.18], [5.46, 9.31, 20.04], [5.17, 6.7, 20.17], [7.76, 10.04, 20.17], [7.88, 12.45, 20.3], [8.76, 9.1, 22.15], [4.29, 10.04, 22.28], [8.63, 6.7, 22.28], [4.58, 12.66, 22.41], [7.99, 12.64, 24.29], [7.66, 10.04, 24.32], [5.16, 6.69, 24.38], [5.26, 9.1, 24.62], [4.38, 12.48, 26.31], [1.86, 6.75, 26.65], [4.22, 10.06, 26.58], [8.84, 9.38, 26.65], [5.12, 9.96, 29.05], [5.01, 5.77, 28.53], [8.61, 9.82, 28.98], [6.94, 13.09, 28.88], [1.67, 5.62, 41.08], [6.88, 3.38, 40.98], [8.58, 7.85, 39.07], [6.85, 5.62, 38.97], [1.67, 5.62, 36.95], [6.85, 7.85, 36.92], [8.57, 7.81, 34.75], [6.74, 5.58, 34.93], [1.66, 5.62, 32.84], [6.62, 7.84, 32.87], [8.56, 7.69, 31.01], [6.63, 5.72, 30.88], [1.69, 1.16, 41.08], [3.39, 12.31, 40.98], [1.68, 3.39, 39.07], [6.87, 1.15, 38.97], [1.68, 1.15, 36.95], [6.86, 3.39, 36.92], [1.67, 3.47, 34.71], [7.05, 1.18, 34.85], [1.7, 1.27, 32.54], [6.64, 3.34, 32.78], [1.57, 3.68, 30.74], [6.75, 1.02, 30.8], [5.13, 5.62, 41.08], [3.42, 3.38, 40.98], [5.12, 7.85, 39.07], [3.39, 5.62, 38.97], [5.13, 5.62, 36.95], [3.39, 7.85, 36.92], [5.11, 7.86, 34.96], [3.49, 5.61, 34.93], [5.11, 5.58, 32.87], [3.62, 7.85, 32.79], [5.15, 7.87, 30.63], [3.63, 5.56, 30.81], [5.15, 1.16, 41.08], [6.85, 12.31, 40.98], [5.14, 3.39, 39.07], [3.41, 1.15, 38.97], [5.14, 1.15, 36.95], [3.4, 3.39, 36.92], [5.13, 3.26, 34.95], [3.23, 1.16, 34.85], [5.12, 1.04, 32.82], [3.57, 3.39, 32.82], [5.23, 3.41, 30.6], [3.57, 1.3, 30.78], [8.58, 10.09, 41.08], [6.86, 7.85, 40.98], [8.57, 12.31, 39.07], [6.84, 10.08, 38.97], [8.58, 10.08, 36.95], [6.84, 12.31, 36.92], [8.57, 12.32, 34.84], [6.66, 10.11, 34.87], [8.58, 10.09, 33.0], [6.59, 12.35, 32.71], [8.52, 12.23, 30.77], [7.08, 9.93, 30.89], [5.12, 10.09, 41.08], [3.4, 7.85, 40.98], [5.11, 12.31, 39.07], [3.38, 10.08, 38.97], [5.11, 10.08, 36.95], [3.38, 12.31, 36.92], [5.11, 12.35, 34.87], [3.57, 10.08, 34.88], [5.13, 10.1, 32.67], [3.55, 12.32, 32.81], [4.98, 12.24, 30.49], [3.24, 10.11, 30.85]], "relaxed_positions_A": [[2.89, 6.03, 6.92], [2.32, 3.78, 8.02], [6.45, 0.19, 8.03], [6.92, 2.49, 7.58], [6.27, 5.83, 9.48], [7.17, 13.24, 9.33], [6.02, 3.42, 9.59], [3.77, 2.53, 9.78], [7.19, 2.64, 11.58], [6.9, 0.01, 11.72], [2.58, 3.34, 11.71], [2.69, 5.75, 11.8], [3.59, 2.41, 13.69], [6.05, 3.35, 13.82], [3.46, 0.0, 13.82], [6.33, 5.96, 13.95], [2.87, 5.96, 15.81], [2.58, 3.35, 15.94], [6.92, 0.0, 15.94], [7.05, 2.41, 16.07], [6.17, 5.76, 17.92], [3.46, 0.0, 18.05], [6.05, 3.35, 18.05], [3.75, 2.61, 18.18], [7.21, 2.61, 20.04], [6.92, 0.0, 20.17], [2.58, 3.35, 20.17], [2.71, 5.76, 20.3], [3.59, 2.41, 22.15], [6.05, 3.35, 22.28], [3.46, 0.0, 22.28], [6.33, 5.96, 22.41], [2.87, 6.0, 24.3], [2.38, 3.43, 24.2], [10.29, 13.36, 24.37], [6.96, 2.36, 24.54], [6.31, 5.7, 26.3], [3.4, 0.29, 26.34], [5.91, 3.28, 26.52], [3.54, 2.89, 26.56], [6.85, 2.6, 28.79], [9.93, 12.95, 28.49], [3.24, 3.09, 28.93], [1.63, 5.9, 29.21], [8.06, 12.72, 6.92], [7.49, 10.48, 8.02], [4.7, 6.89, 8.03], [5.17, 9.19, 7.58], [4.52, 12.53, 9.48], [2.0, 6.54, 9.33], [4.27, 10.12, 9.59], [8.94, 9.23, 9.78], [5.44, 9.34, 11.58], [5.15, 6.71, 11.72], [7.75, 10.03, 11.71], [7.86, 12.45, 11.8], [8.76, 9.1, 13.69], [4.29, 10.04, 13.82], [8.63, 6.7, 13.82], [4.58, 12.66, 13.95], [8.04, 12.66, 15.81], [7.76, 10.04, 15.94], [5.17, 6.7, 15.94], [5.3, 9.1, 16.07], [4.42, 12.45, 17.92], [8.63, 6.7, 18.05], [4.29, 10.04, 18.05], [8.92, 9.31, 18.18], [5.46, 9.31, 20.04], [5.17, 6.7, 20.17], [7.76, 10.04, 20.17], [7.88, 12.45, 20.3], [8.76, 9.1, 22.15], [4.29, 10.04, 22.28], [8.63, 6.7, 22.28], [4.58, 12.66, 22.41], [8.0, 12.63, 24.27], [7.73, 10.01, 24.39], [5.18, 6.68, 24.41], [5.3, 9.1, 24.59], [4.37, 12.47, 26.35], [1.97, 6.66, 26.7], [4.26, 10.03, 26.59], [8.89, 9.31, 26.66], [5.09, 9.95, 29.03], [5.07, 5.83, 28.52], [8.59, 9.94, 28.97], [6.92, 13.1, 28.95], [1.63, 5.67, 41.13], [6.83, 3.43, 41.03], [8.54, 7.9, 39.12], [6.81, 5.67, 39.02], [1.62, 5.67, 37.0], [6.81, 7.9, 36.97], [8.52, 7.88, 34.8], [6.68, 5.64, 34.95], [1.63, 5.69, 32.92], [6.57, 7.86, 32.89], [8.49, 7.74, 31.03], [6.64, 5.77, 30.94], [1.64, 1.21, 41.13], [3.34, 12.36, 41.03], [1.63, 3.44, 39.12], [6.82, 1.2, 39.02], [1.64, 1.2, 37.0], [6.82, 3.44, 36.97], [1.65, 3.51, 34.79], [6.99, 1.22, 34.9], [1.67, 1.28, 32.62], [6.67, 3.41, 32.83], [1.5, 3.7, 30.79], [6.77, 1.03, 30.83], [5.09, 5.67, 41.13], [3.37, 3.43, 41.03], [5.08, 7.9, 39.12], [3.35, 5.67, 39.02], [5.08, 5.67, 37.0], [3.35, 7.9, 36.97], [5.07, 7.91, 34.97], [3.46, 5.65, 34.98], [5.03, 5.62, 32.9], [3.57, 7.88, 32.81], [5.07, 7.87, 30.64], [3.64, 5.56, 30.75], [5.1, 1.21, 41.13], [6.8, 12.36, 41.03], [5.09, 3.44, 39.12], [3.36, 1.2, 39.02], [5.1, 1.2, 37.0], [3.36, 3.44, 36.97], [5.09, 3.32, 34.96], [3.24, 1.2, 34.9], [5.12, 1.08, 32.87], [3.49, 3.42, 32.83], [5.23, 3.44, 30.66], [3.57, 1.35, 30.8], [8.53, 10.14, 41.13], [6.82, 7.9, 41.03], [8.52, 12.36, 39.12], [6.79, 10.13, 39.02], [8.53, 10.13, 37.0], [6.79, 12.36, 36.97], [8.51, 12.34, 34.84], [6.64, 10.16, 34.91], [8.56, 10.11, 33.03], [6.52, 12.39, 32.74], [8.48, 12.23, 30.87], [7.06, 9.92, 30.87], [5.07, 10.14, 41.13], [3.36, 7.9, 41.03], [5.06, 12.36, 39.12], [3.33, 10.13, 39.02], [5.07, 10.13, 37.0], [3.33, 12.36, 36.97], [5.06, 12.4, 34.91], [3.53, 10.13, 34.91], [5.11, 10.13, 32.72], [3.51, 12.36, 32.84], [4.94, 12.27, 30.54], [3.25, 10.15, 30.84]], "largest_force_eV_per_A": 0.023}, "notes_on_the_results": {"warnings": ["The Fermi level has reached r²SCAN's own conduction band, whose carriers hold it back, so the barriers are less sure. The edges are read just behind the relaxed atoms.", "A negative barrier's size isn't reliable, since the edges were corrected after the charge had settled, and the k-mesh misses the band's extremum. It means that there is little or no barrier, and that the other is about the gap.", "The crystals have begun to react or mix, and the values include that. These atoms have lost at least half of their shortest bonds to their own crystal, and are bonded to the other: 2 Ga of AgGaSe₂ (from Se to Ru), 1 Se of AgGaSe₂ (from Ga to Ru), 1 Se of AgGaSe₂ (from Ag to Ru) and 1 Ag of AgGaSe₂ (from Se to Ru)."]}, "run_times": ["structure search with the learned potential PET-MAD and D3 (160 atoms): 261 s on 16 vCPUs (Intel Xeon).", "r²SCAN+rVV10 potentials and edges of a bulk crystal in our DFT code (8 atoms): 7 s on 16 vCPUs (Intel Xeon).", "HSE06 band edges of a bulk crystal in our DFT code (8 atoms): 15 s on 16 vCPUs (AMD EPYC).", "r²SCAN+rVV10 relaxation of a slab in our DFT code, 3 runs (72 to 160 atoms): 166 to 2,407 s each on 16 vCPUs (AMD EPYC).", "r²SCAN+rVV10 single point of a slab in our DFT code (160 atoms): 1,411 s on 60 vCPUs (Intel Xeon).", "r²SCAN+rVV10 single point of a slab in our DFT code, 2 runs (72 to 88 atoms): 130 to 237 s each on 16 vCPUs (AMD EPYC)."]}